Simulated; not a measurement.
{"series": "On bare β-Ga₂O₃(010), one Ga atom takes 3 Cl and then one NH₃ after another", "what_changes": "their number", "about": "These values are gathered from the members' own records, and the series may have further members that aren't given here. A pair of members is compared in the methods that have both. The methods disagree on it if two put it in opposite orders, each by more than any stated margin, and it's otherwise too close to tell if one is within that margin. Signs are counted likewise. A percentage is null where the mean size is within the margin. Agreement between methods doesn't show that they're right.", "quantities": [{"quantity": "the energy to take up the last ligand, in eV", "methods_and_checks": ["A model of a step in thermal atomic layer etching. Materials and reagents are varied systematically, so this pair needn't be a known or workable etch. Each value is the energy of its equation's right side less the left, so a large positive one is a very unfavourable step. What isn't in square brackets is a gas. Each gas is the one written molecule, though some would condense or form dimers, as those of Al and Ga do strongly. Plane-wave PAW DFT, with no zero-point terms. Learned potentials proposed the structures, r²SCAN+rVV10 converged them, and any other method is a single point on those. RPBE has no dispersion term, so can put a state that dispersion binds, as it does a large adsorbed molecule, far too high. This sort of step hasn't been checked against measurements on surfaces. With two or more ligands on the atom, one search alone can miss a far lower form. "], "members": [{"member": "1", "note": "[Ga with 3 Cl, 3 H] + NH₃ → [Ga with 3 Cl and 1 NH₃, 3 H]. With 3 Cl, 1 of the surface's own O has changed site. That state's energy includes this, on which the methods can differ much. With 3 Cl, the Ga atom has moved 3.7 Å from its site, and is already partly removed. With 3 Cl and 1 NH₃, 1 of the surface's own O has changed site. That state's energy includes this, on which the methods can differ much. With 3 Cl and 1 NH₃, the Ga atom has moved 2.5 Å from its site, and is already partly removed. By a learned potential, the surface with 3 Cl and 1 NH₃ on its Ga atom and 3 H on its O atoms is metastable by about 0.9 eV. The whole face can rebuild to a lower form.", "r²SCAN+rVV10": -0.81, "HSE06-D3(BJ)": -0.83, "rev-vdW-DF2": -0.83, "RPBE": -0.55, "ωB97M-V": -0.79}, {"member": "2", "note": "[Ga with 3 Cl and 1 NH₃, 3 H] + NH₃ → [Ga with 3 Cl and 2 NH₃, 3 H]. With 3 Cl and 1 NH₃, 1 of the surface's own O has changed site. That state's energy includes this, on which the methods can differ much. With 3 Cl and 1 NH₃, the Ga atom has moved 2.5 Å from its site, and is already partly removed. With 3 Cl and 2 NH₃, 1 of the surface's own O has changed site. That state's energy includes this, on which the methods can differ much. With 3 Cl and 2 NH₃, the Ga atom has moved 2.7 Å from its site, and is already partly removed. By a learned potential, the surface with 3 Cl and 2 NH₃ on its Ga atom and 3 H on its O atoms is metastable by about 0.9 eV. The whole face can rebuild to a lower form.", "r²SCAN+rVV10": -1.06, "HSE06-D3(BJ)": -0.97, "rev-vdW-DF2": -0.91, "RPBE": -0.37, "ωB97M-V": -0.99}], "agreement": {"margin": 0.03, "all methods but RPBE": {"on_each_member's_sign": {"agree": 2, "disagree": 0}, "on_each_pair's_order": {"agree": 1, "disagree": 0}}, "all methods": {"on_each_member's_sign": {"agree": 2, "disagree": 0}, "on_each_pair's_order": {"agree": 0, "disagree": 1}}, "HSE06-D3(BJ) against r²SCAN+rVV10": {"on_each_member's_sign": {"agree": 2, "disagree": 0}, "on_each_pair's_order": {"agree": 1, "disagree": 0}, "mean_difference": 0.035, "mean_absolute_difference_as_percent_of_the_mean_size": 5.9, "mean_absolute_difference_in_changes_between_members_as_percent_of_their_mean_size": 44.0}, "rev-vdW-DF2 against r²SCAN+rVV10": {"on_each_member's_sign": {"agree": 2, "disagree": 0}, "on_each_pair's_order": {"agree": 1, "disagree": 0}, "mean_difference": 0.065, "mean_absolute_difference_as_percent_of_the_mean_size": 9.1, "mean_absolute_difference_in_changes_between_members_as_percent_of_their_mean_size": 68.0}, "ωB97M-V against r²SCAN+rVV10": {"on_each_member's_sign": {"agree": 2, "disagree": 0}, "on_each_pair's_order": {"agree": 1, "disagree": 0}, "mean_difference": 0.045, "mean_absolute_difference_as_percent_of_the_mean_size": 4.8, "mean_absolute_difference_in_changes_between_members_as_percent_of_their_mean_size": 20.0}, "RPBE against r²SCAN+rVV10": {"on_each_member's_sign": {"agree": 2, "disagree": 0}, "on_each_pair's_order": {"agree": 0, "disagree": 1}, "mean_difference": 0.475, "mean_absolute_difference_as_percent_of_the_mean_size": 50.8, "mean_absolute_difference_in_changes_between_members_as_percent_of_their_mean_size": 172.0}}}, {"quantity": "the energy for the atom to leave with its ligands, in eV", "methods_and_checks": ["A model of a step in thermal atomic layer etching. Materials and reagents are varied systematically, so this pair needn't be a known or workable etch. Each value is the energy of its equation's right side less the left, so a large positive one is a very unfavourable step. What isn't in square brackets is a gas. Each gas is the one written molecule, though some would condense or form dimers, as those of Al and Ga do strongly. Plane-wave PAW DFT, with no zero-point terms. Learned potentials proposed the structures, r²SCAN+rVV10 converged them, and any other method is a single point on those. RPBE has no dispersion term, so can put a state that dispersion binds, as it does a large adsorbed molecule, far too high. This sort of step hasn't been checked against measurements on surfaces. With two or more ligands on the atom, one search alone can miss a far lower form. "], "members": [{"member": "1", "note": "[Ga with 3 Cl and 1 NH₃, 3 H] → [vacancy, 3 H] + GaCl₃(NH₃). With 3 Cl and 1 NH₃, 1 of the surface's own O has changed site. That state's energy includes this, on which the methods can differ much. With 3 Cl and 1 NH₃, the Ga atom has moved 2.5 Å from its site, and is already partly removed. Around the vacancy, 1 of the surface's own O has changed site. That state's energy includes this, on which the methods can differ much. By a learned potential, the surface with 3 Cl and 1 NH₃ on its Ga atom and 3 H on its O atoms is metastable by about 0.9 eV. The whole face can rebuild to a lower form.", "r²SCAN+rVV10": 3.16, "HSE06-D3(BJ)": 3.23, "rev-vdW-DF2": 2.7, "RPBE": 1.23, "ωB97M-V": 3.08}, {"member": "2", "note": "[Ga with 3 Cl and 2 NH₃, 3 H] → [vacancy, 3 H] + GaCl₃(NH₃)₂. With 3 Cl and 2 NH₃, 1 of the surface's own O has changed site. That state's energy includes this, on which the methods can differ much. With 3 Cl and 2 NH₃, the Ga atom has moved 2.7 Å from its site, and is already partly removed. Around the vacancy, 1 of the surface's own O has changed site. That state's energy includes this, on which the methods can differ much. By a learned potential, the surface with 3 Cl and 2 NH₃ on its Ga atom and 3 H on its O atoms is metastable by about 0.9 eV. The whole face can rebuild to a lower form.", "r²SCAN+rVV10": 3.46, "HSE06-D3(BJ)": 3.51, "rev-vdW-DF2": 2.97, "RPBE": 1.24, "ωB97M-V": 3.37}], "agreement": {"margin": 0.03, "all methods but RPBE": {"on_each_member's_sign": {"agree": 2, "disagree": 0}, "on_each_pair's_order": {"agree": 1, "disagree": 0}}, "all methods": {"on_each_member's_sign": {"agree": 2, "disagree": 0}, "on_each_pair's_order": {"agree": 0, "disagree": 0, "too_close_to_tell": 1}}, "HSE06-D3(BJ) against r²SCAN+rVV10": {"on_each_member's_sign": {"agree": 2, "disagree": 0}, "on_each_pair's_order": {"agree": 1, "disagree": 0}, "mean_difference": 0.06, "mean_absolute_difference_as_percent_of_the_mean_size": 1.8, "mean_absolute_difference_in_changes_between_members_as_percent_of_their_mean_size": 6.7}, "rev-vdW-DF2 against r²SCAN+rVV10": {"on_each_member's_sign": {"agree": 2, "disagree": 0}, "on_each_pair's_order": {"agree": 1, "disagree": 0}, "mean_difference": -0.475, "mean_absolute_difference_as_percent_of_the_mean_size": 14.4, "mean_absolute_difference_in_changes_between_members_as_percent_of_their_mean_size": 10.0}, "ωB97M-V against r²SCAN+rVV10": {"on_each_member's_sign": {"agree": 2, "disagree": 0}, "on_each_pair's_order": {"agree": 1, "disagree": 0}, "mean_difference": -0.085, "mean_absolute_difference_as_percent_of_the_mean_size": 2.6, "mean_absolute_difference_in_changes_between_members_as_percent_of_their_mean_size": 3.3}, "RPBE against r²SCAN+rVV10": {"on_each_member's_sign": {"agree": 2, "disagree": 0}, "on_each_pair's_order": {"agree": 0, "disagree": 0, "too_close_to_tell": 1}, "mean_difference": -2.08, "mean_absolute_difference_as_percent_of_the_mean_size": 62.7, "mean_absolute_difference_in_changes_between_members_as_percent_of_their_mean_size": 96.7}}}, {"quantity": "the energy of the whole removal from this site, in eV", "methods_and_checks": ["A model of a step in thermal atomic layer etching. Materials and reagents are varied systematically, so this pair needn't be a known or workable etch. Each value is the energy of its equation's right side less the left, so a large positive one is a very unfavourable step. What isn't in square brackets is a gas. Each gas is the one written molecule, though some would condense or form dimers, as those of Al and Ga do strongly. Plane-wave PAW DFT, with no zero-point terms. Learned potentials proposed the structures, r²SCAN+rVV10 converged them, and any other method is a single point on those. RPBE has no dispersion term, so can put a state that dispersion binds, as it does a large adsorbed molecule, far too high. This sort of step hasn't been checked against measurements on surfaces. With two or more ligands on the atom, one search alone can miss a far lower form. "], "members": [{"member": "1", "note": "[surface] + 3 HCl + NH₃ → [vacancy, 3 H] + GaCl₃(NH₃). Around the vacancy, 1 of the surface's own O has changed site. That state's energy includes this, on which the methods can differ much. The whole face can rebuild to a lower form.", "r²SCAN+rVV10": -5.38, "HSE06-D3(BJ)": -5.39, "rev-vdW-DF2": -5.0, "RPBE": -4.98, "ωB97M-V": -5.29}, {"member": "2", "note": "[surface] + 3 HCl + 2 NH₃ → [vacancy, 3 H] + GaCl₃(NH₃)₂. Around the vacancy, 1 of the surface's own O has changed site. That state's energy includes this, on which the methods can differ much. The whole face can rebuild to a lower form.", "r²SCAN+rVV10": -6.13, "HSE06-D3(BJ)": -6.07, "rev-vdW-DF2": -5.64, "RPBE": -5.34, "ωB97M-V": -6.0}], "agreement": {"margin": 0.03, "all methods but RPBE": {"on_each_member's_sign": {"agree": 2, "disagree": 0}, "on_each_pair's_order": {"agree": 1, "disagree": 0}}, "all methods": {"on_each_member's_sign": {"agree": 2, "disagree": 0}, "on_each_pair's_order": {"agree": 1, "disagree": 0}}, "HSE06-D3(BJ) against r²SCAN+rVV10": {"on_each_member's_sign": {"agree": 2, "disagree": 0}, "on_each_pair's_order": {"agree": 1, "disagree": 0}, "mean_difference": 0.025, "mean_absolute_difference_as_percent_of_the_mean_size": 0.6, "mean_absolute_difference_in_changes_between_members_as_percent_of_their_mean_size": 9.3}, "rev-vdW-DF2 against r²SCAN+rVV10": {"on_each_member's_sign": {"agree": 2, "disagree": 0}, "on_each_pair's_order": {"agree": 1, "disagree": 0}, "mean_difference": 0.435, "mean_absolute_difference_as_percent_of_the_mean_size": 7.6, "mean_absolute_difference_in_changes_between_members_as_percent_of_their_mean_size": 14.7}, "ωB97M-V against r²SCAN+rVV10": {"on_each_member's_sign": {"agree": 2, "disagree": 0}, "on_each_pair's_order": {"agree": 1, "disagree": 0}, "mean_difference": 0.11, "mean_absolute_difference_as_percent_of_the_mean_size": 1.9, "mean_absolute_difference_in_changes_between_members_as_percent_of_their_mean_size": 5.3}, "RPBE against r²SCAN+rVV10": {"on_each_member's_sign": {"agree": 2, "disagree": 0}, "on_each_pair's_order": {"agree": 1, "disagree": 0}, "mean_difference": 0.595, "mean_absolute_difference_as_percent_of_the_mean_size": 10.3, "mean_absolute_difference_in_changes_between_members_as_percent_of_their_mean_size": 52.0}}}, {"quantity": "the energy of the whole removal from the bulk crystal, in eV", "methods_and_checks": ["A model of a step in thermal atomic layer etching. Materials and reagents are varied systematically, so this pair needn't be a known or workable etch. Each value is the energy of its equation's right side less the left, so a large positive one is a very unfavourable step. What isn't in square brackets is a gas. Each gas is the one written molecule, though some would condense or form dimers, as those of Al and Ga do strongly. Plane-wave PAW DFT, with no zero-point terms. Learned potentials proposed the structures, r²SCAN+rVV10 converged them, and any other method is a single point on those. RPBE has no dispersion term, so can put a state that dispersion binds, as it does a large adsorbed molecule, far too high. This sort of step hasn't been checked against measurements on surfaces. With two or more ligands on the atom, one search alone can miss a far lower form. "], "members": [{"member": "1", "note": "[Ga's share of the crystal] + 3 HCl + NH₃ → GaCl₃(NH₃) + 1.5 H₂O.", "r²SCAN+rVV10": -1.4, "HSE06-D3(BJ)": -1.51, "rev-vdW-DF2": -1.47, "RPBE": -2.05, "ωB97M-V": -1.35}, {"member": "2", "note": "[Ga's share of the crystal] + 3 HCl + 2 NH₃ → GaCl₃(NH₃)₂ + 1.5 H₂O.", "r²SCAN+rVV10": -2.15, "HSE06-D3(BJ)": -2.2, "rev-vdW-DF2": -2.11, "RPBE": -2.42, "ωB97M-V": -2.06}], "agreement": {"margin": 0.03, "all methods but RPBE": {"on_each_member's_sign": {"agree": 2, "disagree": 0}, "on_each_pair's_order": {"agree": 1, "disagree": 0}}, "all methods": {"on_each_member's_sign": {"agree": 2, "disagree": 0}, "on_each_pair's_order": {"agree": 1, "disagree": 0}}, "HSE06-D3(BJ) against r²SCAN+rVV10": {"on_each_member's_sign": {"agree": 2, "disagree": 0}, "on_each_pair's_order": {"agree": 1, "disagree": 0}, "mean_difference": -0.08, "mean_absolute_difference_as_percent_of_the_mean_size": 4.5, "mean_absolute_difference_in_changes_between_members_as_percent_of_their_mean_size": 8.0}, "rev-vdW-DF2 against r²SCAN+rVV10": {"on_each_member's_sign": {"agree": 2, "disagree": 0}, "on_each_pair's_order": {"agree": 1, "disagree": 0}, "mean_difference": -0.015, "mean_absolute_difference_as_percent_of_the_mean_size": 3.1, "mean_absolute_difference_in_changes_between_members_as_percent_of_their_mean_size": 14.7}, "ωB97M-V against r²SCAN+rVV10": {"on_each_member's_sign": {"agree": 2, "disagree": 0}, "on_each_pair's_order": {"agree": 1, "disagree": 0}, "mean_difference": 0.07, "mean_absolute_difference_as_percent_of_the_mean_size": 3.9, "mean_absolute_difference_in_changes_between_members_as_percent_of_their_mean_size": 5.3}, "RPBE against r²SCAN+rVV10": {"on_each_member's_sign": {"agree": 2, "disagree": 0}, "on_each_pair's_order": {"agree": 1, "disagree": 0}, "mean_difference": -0.46, "mean_absolute_difference_as_percent_of_the_mean_size": 25.9, "mean_absolute_difference_in_changes_between_members_as_percent_of_their_mean_size": 50.7}}}]}